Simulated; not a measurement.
{"material": "amorphous La₅₁Al₂₉Si₂₀ oxide", "family": "silicate, aluminate and oxynitride glasses", "design": {"Al": 29, "Mg": 0, "Sr": 0, "La": 51, "Y": 0, "Sc": 0, "Ta": 0, "Ti": 0, "nitrogen": 0}, "nominal_atomic_percent": {"La": 19.61, "Al": 11.15, "Si": 7.69, "O": 61.54}, "method": "One small cell of this glass, which a learned potential quenched from the melt. r²SCAN in the DFT code relaxed the atoms without spin, in a cell whose volume the potential had set, and HSE06 was run on the result. A gap lies between a cell's highest filled and lowest empty levels at Γ, so tail and defect states count. The formation energy is from the elements' crystals and O₂ and N₂ molecules, with no correction. The quench is many orders of magnitude faster than any real melt's, and the glass has no hydrogen or pores, so a deposited film may be denser or lighter. This composition may crystallise or unmix when it is really melted.", "check_against_measurements": "None of these values has been checked against measurements.", "atoms_in_the_cell": {"Al": 9, "La": 15, "O": 48, "Si": 6}, "shows_crystalline_order": false, "formation_energy_ev_per_atom": -3.42, "r2scan_gap_ev": 4.402, "hse06_gap_ev": 5.482, "relaxation": {"converged": true, "steps": 6, "energy_change_ev": -0.096, "largest_force_left_ev_per_angstrom": 0.046}, "structure_from_the_learned_potential": {"cubic_cell_side_angstrom": 10.467, "positions_angstrom": {"Al": [[1.01, 6.095, 6.849], [1.53, 1.815, 2.861], [9.447, 8.636, 7.07], [0.807, 10.3, 5.19], [1.165, 5.77, 10.061], [1.25, 8.647, 1.022], [1.781, 4.942, 2.5], [1.835, 2.058, 7.147], [0.134, 3.835, 4.863]], "La": [[8.639, 4.467, 1.81], [1.976, 9.183, 8.338], [4.424, 9.934, 1.815], [4.736, 5.912, 1.257], [3.36, 7.602, 4.358], [9.667, 3.659, 8.487], [7.646, 5.226, 5.728], [8.766, 7.615, 10.388], [8.37, 1.099, 4.244], [9.906, 7.617, 3.864], [7.634, 0.61, 9.964], [6.261, 8.757, 6.241], [4.168, 2.236, 9.466], [4.298, 5.123, 7.092], [4.31, 1.362, 5.031]], "O": [[4.547, 9.576, 4.919], [7.052, 5.898, 0.186], [4.107, 8.235, 7.879], [7.251, 9.098, 1.21], [8.348, 7.56, 6.206], [5.589, 1.536, 0.768], [7.642, 9.175, 3.856], [8.261, 2.752, 6.869], [5.211, 4.523, 9.405], [1.206, 10.151, 0.014], [1.687, 1.739, 8.937], [1.953, 0.452, 6.412], [8.985, 3.569, 4.154], [2.231, 4.961, 0.745], [9.12, 9.162, 8.713], [9.918, 5.39, 10.355], [1.324, 8.736, 4.648], [3.434, 2.757, 7.148], [1.397, 3.476, 3.564], [6.169, 1.826, 8.361], [5.465, 7.898, 2.75], [7.745, 3.473, 9.986], [1.208, 2.049, 1.146], [9.705, 9.993, 5.942], [2.558, 6.127, 6.075], [9.778, 1.571, 9.793], [6.619, 0.878, 5.974], [0.21, 5.679, 2.803], [5.945, 1.447, 3.352], [7.893, 6.831, 2.654], [4.734, 7.918, 0.02], [1.348, 7.532, 10.1], [0.49, 7.725, 7.251], [10.282, 5.388, 5.744], [6.384, 9.243, 8.719], [1.269, 5.193, 8.368], [6.148, 3.901, 2.082], [4.038, 10.24, 9.602], [10.129, 8.427, 1.675], [5.616, 6.464, 5.769], [7.966, 1.954, 1.872], [3.278, 5.65, 3.077], [5.868, 3.425, 6.134], [3.12, 1.131, 3.048], [7.515, 5.23, 8.081], [0.577, 2.927, 6.351], [2.629, 8.589, 2.067], [0.374, 0.919, 3.861]], "Si": [[6.731, 2.239, 6.895], [6.859, 4.752, 9.502], [6.358, 2.293, 2.025], [0.806, 1.257, 10.285], [4.887, 8.856, 9.194], [7.059, 8.264, 2.627]]}}, "structure_relaxed_by_dft": {"cubic_cell_side_angstrom": 10.467, "positions_angstrom": {"Al": [[1.009, 6.089, 6.85], [1.521, 1.838, 2.865], [9.429, 8.633, 7.07], [0.81, 10.303, 5.177], [1.181, 5.763, 10.072], [1.242, 8.659, 1.052], [1.802, 4.975, 2.506], [1.836, 2.04, 7.155], [0.135, 3.833, 4.878]], "La": [[8.657, 4.448, 1.787], [1.946, 9.173, 8.348], [4.436, 9.925, 1.79], [4.765, 5.924, 1.273], [3.349, 7.623, 4.336], [9.673, 3.665, 8.468], [7.631, 5.238, 5.739], [8.806, 7.606, 10.419], [8.362, 1.104, 4.245], [9.891, 7.616, 3.905], [7.633, 0.599, 9.956], [6.26, 8.777, 6.224], [4.171, 2.241, 9.459], [4.258, 5.158, 7.092], [4.295, 1.372, 5.013]], "O": [[4.525, 9.605, 4.918], [7.08, 5.875, 0.175], [4.065, 8.21, 7.901], [7.228, 9.114, 1.215], [8.324, 7.553, 6.203], [5.62, 1.526, 0.762], [7.639, 9.16, 3.863], [8.275, 2.672, 6.869], [5.237, 4.502, 9.383], [1.19, 10.156, 0.021], [1.671, 1.738, 8.945], [1.959, 0.44, 6.409], [8.99, 3.576, 4.157], [2.269, 4.983, 0.752], [9.121, 9.171, 8.713], [9.942, 5.337, 10.344], [1.327, 8.753, 4.596], [3.435, 2.735, 7.186], [1.403, 3.505, 3.56], [6.161, 1.798, 8.365], [5.469, 7.89, 2.769], [7.753, 3.445, 9.986], [1.162, 2.063, 1.148], [9.698, 9.962, 5.907], [2.533, 6.122, 6.028], [9.758, 1.568, 9.789], [6.589, 0.861, 5.981], [0.239, 5.727, 2.782], [5.966, 1.463, 3.349], [7.906, 6.837, 2.622], [4.739, 7.912, 0.013], [1.282, 7.536, 10.124], [0.48, 7.722, 7.234], [10.249, 5.365, 5.789], [6.356, 9.258, 8.707], [1.323, 5.217, 8.374], [6.154, 3.889, 2.062], [4.01, 10.237, 9.601], [10.123, 8.489, 1.717], [5.593, 6.481, 5.792], [7.99, 1.964, 1.884], [3.313, 5.655, 3.077], [5.89, 3.433, 6.173], [3.113, 1.156, 3.006], [7.568, 5.203, 8.096], [0.601, 2.931, 6.36], [2.657, 8.581, 2.039], [0.367, 0.96, 3.88]], "Si": [[6.729, 2.216, 6.899], [6.878, 4.729, 9.501], [6.38, 2.289, 2.018], [0.787, 1.249, 10.284], [4.869, 8.856, 9.189], [7.061, 8.263, 2.625]]}}, "run_times": ["a learned potential's quench at 7 K/ps in LAMMPS, 4 melts to a run, 4 runs (398 to 403 atoms): 3,781 to 4,160 s each on 4 vCPUs (AMD EPYC).", "a learned potential's quench of 6 small cells in LAMMPS (78 atoms): 319 s on 4 vCPUs (AMD EPYC).", "r²SCAN relaxation, 6 runs (78 atoms): 37 to 104 s each on 16 vCPUs (AMD EPYC, Intel Xeon).", "r²SCAN single point, 6 runs (78 atoms): 8 to 16 s each on 16 vCPUs (AMD EPYC, Intel Xeon).", "HSE06 single point, 6 runs (78 atoms): 16 to 53 s each on 16 vCPUs (AMD EPYC, Intel Xeon)."]}